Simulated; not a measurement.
{"formula": "Mg4Pd9Al24", "space_group": "P-1", "property": "plasma frequency and Fermi velocity", "method": {"name": "r²SCAN", "program": "The DFT code and BoltzTraP2 26.3.1", "known_error": "In our tests on 28 metals, its plasma frequencies missed the measured ones by 13% in the median and were mostly too high, most of all in the magnets Fe and FeSn, at 1.7 and 2.6 times the measured."}, "notes": ["BoltzTraP2 interpolated the bands from 13006 irreducible k-points. The sums over the Fermi surface are at 300 K, without spin–orbit coupling. The plasma frequency is Drude's, unscreened. All electrons are taken to have one mean free path λ, which isn't calculated. Correlations that make electrons heavier are left out."], "structure": {"cell": {"a": 7.408, "b": 7.395, "c": 13.222, "alpha": 79.41, "beta": 85.18, "gamma": 60.11}, "sites": [["Mg", "2i", -0.0057, 0.2665, 0.2059], ["Mg", "2i", 0.3337, 0.0702, 0.7949], ["Pd", "1a", 0, 0, 0], ["Pd", "2i", 0.012, 0.11, 0.6386], ["Pd", "2i", 0.3259, 0.4546, 0.6357], ["Pd", "2i", 0.331, 0.3323, 0.9967], ["Pd", "2i", 0.3309, 0.2037, 0.3618], ["Al", "2i", -0.0001, 0.1856, 0.4423], ["Al", "2i", 0.001, 0.3518, 0.9467], ["Al", "2i", 0.0058, 0.5576, 0.3261], ["Al", "2i", 0.1194, 0.8174, 0.1835], ["Al", "2i", 0.3311, 0.6881, 0.9483], ["Al", "2i", 0.3312, 0.5214, 0.4387], ["Al", "2i", 0.3344, 0.1466, 0.5581], ["Al", "2i", 0.3327, 0.9858, 0.0551], ["Al", "2i", 0.3322, 0.8829, 0.3254], ["Al", "2i", 0.3319, 0.391, 0.1818], ["Al", "2i", 0.3448, 0.7664, 0.6732], ["Al", "2i", 0.4576, 0.395, 0.8158]], "relaxed_in": "r²SCAN", "starting_structure": "a guess, made by putting other elements into another crystal's structure, and relaxing or resizing it with learned potentials"}, "values": {"plasma_frequency_eV": 3.75, "rms_fermi_velocity_1e5_m_per_s": 6.25, "resistivity_times_mean_free_path_1e-16_ohm_m2": 23.7, "lowest_plasma_frequency_eV": 2.69, "highest_plasma_frequency_eV": 4.25, "resistivity_times_mean_free_path_along_best_axis_1e-16_ohm_m2": 18.9, "resistivity_times_mean_free_path_along_worst_axis_1e-16_ohm_m2": 38.8}, "ground_state": {"method": "r²SCAN", "program": "dft", "energy_above_hull_meV_per_atom": 3, "magnetic_order": "none"}, "notes_on_the_results": {"notes": ["The plasma frequency is 4.25 eV at 20° from b, 4.10 at 12° from [1−10] and 2.69 at 8° from the normal to the ab plane, with a root mean square of 3.75. On their own k-mesh, these sums have 0.23 states per eV and atom at the Fermi level.", "The resistivity times λ is 18.9 × 10⁻¹⁶ Ω m² at 12° from b, 20.9 at 15° from the normal to the bc plane and 38.8 at 8° from the normal to the ab plane, with a harmonic mean of 23.7."]}, "run_times": {"this_property": ["r²SCAN single point with band energies, 37 runs (37 atoms, 96 k-points): from 56 s (bands at 85 k-points) to 5.0 min (bands at 684 k-points) on 16 vCPUs, summing to 1.8 h.", "BoltzTraP2, band interpolation and Boltzmann transport, 4 runs (37 atoms, 10 bands): from 5 s (85 irreducible k-points) to 11 s (1,460 irreducible k-points) on 4 vCPUs (AMD EPYC), summing to 26 s.", "BoltzTraP2, band interpolation and Boltzmann transport, 2 runs (37 atoms, 10 bands): 71 s (4,396 irreducible k-points) and 8.5 min (13,006 irreducible k-points) on 32 vCPUs.", "Together these used 33 vCPU-hours."]}}